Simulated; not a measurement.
{"film": "amorphous In–Ga oxide (In:Ga = 1:1)", "defect": "one added Cl", "series": "Added Cl atoms in amorphous In–Ga oxide (In:Ga = 1:1), from site to site", "method": "Plane-wave PAW DFT in our DFT code, at the one k-point (¼, ¼, ¼) and at the film's own fixed lattice. r²SCAN found the structures, with the middle of a smooth cutoff at 330 eV in the searches and then at 540 eV. HSE06, DD-PBE0 and HISS are single points at those structures, at 510 eV. DD-PBE0 has 1/ε∞ = 0.275 of exact exchange, by the film's calculated ε∞, and HISS is a double range-separated hybrid. An even number of electrons was relaxed without spin, and then tested for a lower magnetic state in r²SCAN, but not in the hybrids. \"HSE06, relaxed\" is no single point, but has each structure converged again in HSE06. At each charge DFT relaxed starting structures about the site. Where a first round of those gave a form of the wanted sort, with an even number of electrons, a learned potential proposed more. The lowest form of that sort was taken, which needn't be the lowest in the cell. Where hops were searched, it then settled, step by step, into any lower minimum that it reaches with its charge kept, either over less than 0.2 eV or, if that minimum is no hop away, by a way no higher than its lowest hop. The film wasn't annealed about it. Only the ion Cl⁻ was searched, between the film's atoms or in the place of an O that it pushes out. The first starts lay within about 3.5 Å of the chosen O, and were followed wherever they relaxed to. A hop moves the defect by over 1.5 Å, or changes which anions are bonded to each other. It keeps its charge all the way, and in r²SCAN has a barrier back of at least 0.15 eV. Ways on which the charge leaves for a band weren't aimed at, and don't count. A move of under 2.5 Å counts only if the ion both loses a metal and gains one. Changing places with an O was hardly searched. A hop may only cross the void that it's in, and leaving that can take several times as much, so the lowest doesn't show how mobile it is. A hop's barrier is r²SCAN's highest saddle over the start, with no zero-point energy or correction for images. Where it has several, those within 0.1 eV of that one were tested too, and some lower ones, as where its prefactor is large. Its rate adds the waiting time over any of them that lengthens the wait by a quarter or more in some method. An untested one may still be the slowest. A rate is along that one way, and counts no time in any minimum but the start. A hop's end may fall further. A single hop may be undone, so these aren't the activation energies of diffusion. Climbing-image nudged elastic bands (NEBs) ran towards the likeliest neighbouring minima. A saddle was sought at each hump, and any that converged was relaxed down both sides, until saddles, or NEBs with no hump, joined the two ends, or a few rounds had run. The lowest hops found are given, with each sort of end in turn. Rates are from harmonic transition-state theory with quantum modes and no thermal expansion, times Skodje and Truhlar's tunnelling factor for a parabolic barrier. A prefactor is one saddle's rate divided by exp(−barrier/kT), so it includes the zero-point energy, which the barrier leaves out. Every method's rate has r²SCAN's prefactor, in which any other mode within 15 cm⁻¹ of zero counts as 15. The modes are the whole cell's, at the lower cutoff. Structures and charges are r²SCAN's. A way that was still unjoined after a few rounds of NEBs was dropped, unless those put it under every joined hop, in which case more were run. In, Ga and Zn count as bonded to O, F or N within 2.65, 2.35 and 2.5 Å, and to Cl within 0.35 more. Two anions are bonded within 2.1 Å, or 2.3 with Cl. A metal's count of O leaves out an added O₂. Its bond to O is broken or made if it passes that length by 0.15 Å on both sides.", "film's_making": "The film is modelled by 8 cubic, periodic and stoichiometric cells of 180 atoms, with no surface and no hydrogen of their own. A learned potential cooled each from a melt, at 10 K/ps from 1,900 to 700 K, at no pressure. r²SCAN relaxed the cells to zero pressure, though a cube keeps a shear stress of about 1 GPa, and aged them: it put a vacancy (neutral, and +2) or a proton at each O, or a hydride beside each metal atom, relaxed, undid that and relaxed again, and kept any form that was over 0.04 eV lower with no O–O or metal–metal bond. A wider search can still find lower ones. A sputtered or ALD film isn't made so, and its structure may differ.", "known_errors": "At 14 sites of seven such defects in two compositions, r²SCAN's search was repeated with about twice the starts and paths. Two, of F and Cl in an O's place, found lower starts and hadn't ended. Of the others' 14 lowest barriers, eight stayed within 0.05 eV, and six fell, by 3 to 23%, so a lower hop is often missed. Converged again in cells four times as large, in r²SCAN at the lower cutoff, 13 barriers moved by 0.06 eV (root mean square; 4% of their mean), and one of them by about 20%. Another, which moves 26 atoms, didn't converge there. At the same structures, 94 r²SCAN barriers, none of them O₂'s, differed in VASP by 0.05 eV (root mean square; 4% of their mean), and the oxide ion's by 9%. Against the RPA at the same structures, 131 barriers of F, Cl, N₂ and the oxide ion differed by 8% in r²SCAN, 4% in HSE06, 5% in DD-PBE0 and 14% in HISS (root mean squares, over their mean of 1.3 eV). These defects' prefactors weren't tested, and nor was the harmonic approximation.", "lab_check": "We know of no measured barrier or rate that is surely this defect's, so these values are unchecked.", "cell": {"atoms": "In36 Ga36 O108", "side_Å": 13.21, "film's_density_g/cm³": 6.02}, "site": "cell 2, site 133, an O that was chosen at random, apart from its cell's others", "charges": [{"charge": "−1", "start": {"it_is": "a chloride ion", "its_anions": [{"atom": "Cl", "its_metals_(and_how_many_O_each_has)": "Ga at 2.40 Å (4 O), Ga at 2.57 Å (4 O), In at 2.60 Å (5 O)", "Bader_charge_e": -0.66}]}, "search": "21 relaxations at neighbouring places, 26 NEBs and 13 saddles, some of which may be the same", "hops": [{"hop": "Cl moves to another place", "its_move_Å": 3.0, "its_metals": {"kept": "Ga", "lost": "InGa", "gained": "InGa"}, "saddles_on_the_way": 2, "at_the_highest": "a rearrangement on the way", "film's_change": {"furthest_move": "Cl by 3.00 Å", "move_over_0.5_Å": "1 Cl, 4 Ga and 4 O", "bonds_broken": "3 Ga–O", "bonds_made": "5 Ga–O"}, "saddle": {"its_unstable_mode_moves_most": "O", "its_anions": [{"atom": "Cl", "its_metals_(and_how_many_O_each_has)": "Ga at 2.47 Å (5 O), Ga at 2.61 Å (4 O), In at 2.63 Å (4 O)", "Bader_charge_e": -0.65}], "moving_O's_metals": "Ga at 1.81 Å (5 O), In at 2.14 Å (6 O), In at 2.50 Å (6 O)", "atoms_within_3.5_Å_of_the_moving_O_xyz": "O 0.00 0.00 0.00; Ga -0.29 -0.93 -1.53; In 0.01 1.53 1.50; In 0.24 1.97 -1.52; O 0.69 0.35 -2.65; O -0.94 2.68 0.09; O -1.81 -2.15 -0.53; O -1.44 0.40 2.46; O 1.75 2.30 0.00; O 0.64 -2.59 -1.19; O 2.01 0.68 2.10; In -2.50 -1.08 1.25; O -3.05 0.39 -0.14; Ga 3.01 0.89 0.42; Ga -0.49 -3.27 0.35; O 3.12 -1.14 0.71; In 1.84 -1.38 2.54; Ga -2.64 2.17 -0.46; O 1.17 -3.00 1.31", "imaginary_wavenumber_cm⁻¹": 46}, "end": {"it_is": "a chloride ion", "its_anions": [{"atom": "Cl", "its_metals_(and_how_many_O_each_has)": "Ga at 2.33 Å (4 O), Ga at 2.58 Å (4 O), In at 2.78 Å (5 O)", "Bader_charge_e": -0.65}]}, "end_over_the_start_eV": {"r²SCAN": 1.09, "HSE06": 1.16, "DD-PBE0": 1.19, "HISS": 1.39, "HSE06, relaxed": 1.19}, "barrier_eV": {"r²SCAN": 1.29, "HSE06": 1.35, "DD-PBE0": 1.38, "HISS": 1.59}, "barrier's_range_across_methods": {"eV": 0.3, "percent_of_their_mean": 21}, "zero-point_change_eV": -0.03, "rates": {"100 °C": {"prefactor_THz": 160.0, "log10_of_the_rate_per_second": {"r²SCAN": -3.2, "HSE06": -4.1, "DD-PBE0": -4.4, "HISS": -7.3}, "range_in_decades": 4.1}, "250 °C": {"prefactor_THz": 160.0, "log10_of_the_rate_per_second": {"r²SCAN": 1.8, "HSE06": 1.2, "DD-PBE0": 0.9, "HISS": -1.1}, "range_in_decades": 2.9}, "400 °C": {"prefactor_THz": 160.0, "log10_of_the_rate_per_second": {"r²SCAN": 4.5, "HSE06": 4.1, "DD-PBE0": 3.9, "HISS": 2.3}, "range_in_decades": 2.3}}, "notes": ["At the saddle, a run in relaxed HSE06 failed."]}, {"hop": "Cl moves to another place", "its_move_Å": 3.01, "its_metals": {"kept": "none", "lost": "InGa2", "gained": "In2Ga"}, "saddles_on_the_way": 1, "film's_change": {"furthest_move": "Cl by 3.01 Å", "move_over_0.5_Å": "1 Cl, 6 O and 1 Ga", "bonds_broken": "2 In–O and 1 Ga–O", "bonds_made": "3 In–O and 2 Ga–O"}, "saddle": {"its_unstable_mode_moves_most": "O", "its_anions": [{"atom": "Cl", "its_metals_(and_how_many_O_each_has)": "Ga at 2.33 Å (4 O), Ga at 2.44 Å (4 O), In at 2.85 Å (5 O)", "Bader_charge_e": -0.66}], "moving_O's_metals": "Ga at 1.83 Å (4 O), In at 2.02 Å (5 O)", "atoms_within_3.5_Å_of_the_moving_O_xyz": "O 0.00 0.00 0.00; Ga -1.20 -1.12 0.82; In -0.70 1.87 0.28; Cl -2.43 -0.45 -1.04; O 2.67 0.36 0.53; O 0.73 2.11 1.92; O -0.50 -2.85 0.60; O -1.12 -0.79 2.64; In -0.29 -0.87 -2.88; Ga 2.00 0.71 2.26; O 0.36 -2.57 -2.02; O 2.04 -1.42 2.43", "imaginary_wavenumber_cm⁻¹": 83}, "end": {"it_is": "a chloride ion", "its_anions": [{"atom": "Cl", "its_metals_(and_how_many_O_each_has)": "Ga at 2.40 Å (4 O), In at 2.56 Å (5 O), In at 2.83 Å (5 O)", "Bader_charge_e": -0.65}]}, "end_over_the_start_eV": {"r²SCAN": 1.26, "HSE06": 1.45, "DD-PBE0": 1.49, "HISS": 1.77, "HSE06, relaxed": 1.47}, "barrier_eV": {"r²SCAN": 1.77, "HSE06": 1.95, "DD-PBE0": 2.0, "HISS": 2.3, "HSE06, relaxed": 1.96}, "barrier's_range_across_methods": {"eV": 0.53, "percent_of_their_mean": 26}, "zero-point_change_eV": -0.04, "rates": {"100 °C": {"prefactor_THz": 8.9, "log10_of_the_rate_per_second": {"r²SCAN": -11.0, "HSE06": -13.4, "DD-PBE0": -14.1, "HISS": -18.1, "HSE06, relaxed": -13.5}, "range_in_decades": 7.1}, "250 °C": {"prefactor_THz": 7.6, "log10_of_the_rate_per_second": {"r²SCAN": -4.2, "HSE06": -5.9, "DD-PBE0": -6.4, "HISS": -9.3, "HSE06, relaxed": -6.0}, "range_in_decades": 5.1}, "400 °C": {"prefactor_THz": 7.1, "log10_of_the_rate_per_second": {"r²SCAN": -0.4, "HSE06": -1.7, "DD-PBE0": -2.1, "HISS": -4.4, "HSE06, relaxed": -1.8}, "range_in_decades": 3.9}}}], "barriers_of_the_other_hops_that_were_found,_in_r²SCAN_at_the_lower_cutoff_eV": [2.73, 2.8]}], "note_on_the_runs": "A run of rough relaxations has up to four, with the time of all and the steps of the longest.", "run_times": ["rough r²SCAN relaxations of a search, in our DFT code, 6 runs (181 atoms): 462 to 3,281 s each on 4 vCPUs (AMD EPYC, Intel Xeon).", "rough r²SCAN bands, with their saddles and descents, in our DFT code, 26 runs (181 atoms): 253 to 3,947 s each on 4 vCPUs (AMD EPYC, Intel Xeon).", "r²SCAN saddle search and single point, in our DFT code, 2 runs (181 atoms): 347 to 545 s each on 8 vCPUs (AMD EPYC, Intel Xeon).", "single points in HSE06, DD-PBE0, HISS, with the search for lower states, in our DFT code, 3 runs (181 atoms): 47 to 66 s each on one H100.", "r²SCAN relaxation and single point, in our DFT code, 2 runs (181 atoms): 224 to 562 s each on 8 vCPUs (AMD EPYC, Intel Xeon).", "HSE06 relaxation and single point, in our DFT code (181 atoms): 41 s on one H100.", "the whole cell's rough r²SCAN force constants, by finite differences, in our DFT code, 3 runs (181 atoms): 13,700 to 15,436 s each on 4 vCPUs (AMD EPYC).", "single points in HSE06, DD-PBE0, HISS, with the search for lower states, in our DFT code (181 atoms): 923 s on 16 vCPUs (AMD EPYC).", "HSE06 saddle search and single point, in our DFT code (181 atoms): 40 s on one H100.", "HSE06 relaxation and single point, in our DFT code (181 atoms): 635 s on 16 vCPUs (Intel Xeon)."]}